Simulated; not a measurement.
{"series": "Pairs of a vacancy of In with a defect on a site of In in zinc-blende InP, at the charge -2", "what_changes": "the partner", "about": "These values are gathered from the members' own records, and the series may have further members that aren't given here. A pair of members is compared in the methods that have both. The methods disagree on it if two put it in opposite orders, each by more than any stated margin, and it's otherwise too close to tell if one is within that margin. Signs are counted likewise. A percentage is null where the mean size is within the margin. Agreement between methods doesn't show that they're right.", "quantities": [{"quantity": "the relaxation volume with the Fermi level tied to the valence band's edge, in Å³", "methods_and_checks": ["Plane-wave PAW DFT, from supercells' stresses, with each method on its own lattice. Against measurements, and as a share of their mean size, HSE06 missed the volumes of 12 dopants in Si, Ge, GaAs and diamond by 20% on average, the pressure shifts of 16 levels in Si, Ge, GaAs and InP by 19%, and the traceless dipoles of 6 defects in Si and diamond by 26%, with every clear sign right. Most of those levels' shifts are largely the band's own. No other host was checked, and so no oxide or nitride."], "members": [{"member": "Si on a site of In", "HSE06": -36.6, "DD-r²SCAN": -36.3, "r²SCAN": -37.5}, {"member": "Sn on a site of In", "HSE06": -21.1, "DD-r²SCAN": -20.9, "r²SCAN": -21.8}], "agreement": {"margin": 0.7, "all methods": {"on_each_member's_sign": {"agree": 2, "disagree": 0}, "on_each_pair's_order": {"agree": 1, "disagree": 0}}, "DD-r²SCAN against HSE06": {"on_each_member's_sign": {"agree": 2, "disagree": 0}, "on_each_pair's_order": {"agree": 1, "disagree": 0}, "mean_difference": 0.25, "mean_absolute_difference_as_percent_of_the_mean_size": 0.9, "mean_absolute_difference_in_changes_between_members_as_percent_of_their_mean_size": 0.6}, "r²SCAN against HSE06": {"on_each_member's_sign": {"agree": 2, "disagree": 0}, "on_each_pair's_order": {"agree": 1, "disagree": 0}, "mean_difference": -0.8, "mean_absolute_difference_as_percent_of_the_mean_size": 2.8, "mean_absolute_difference_in_changes_between_members_as_percent_of_their_mean_size": 1.3}}}]}